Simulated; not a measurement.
{"series": "Ordered monolayers: R = 12,12,12-trifluorododecyl; bare Cu(100); 4.51 molecules per nm²", "what_changes": "the head", "about": "These values are gathered from the members' own records, and the series may have further members that aren't given here. A pair of members is compared in the methods that have both. The methods disagree on it if two put it in opposite orders, each by more than any stated margin, and it's otherwise too close to tell if one is within that margin. Signs are counted likewise. A percentage is null where the mean size is within the margin. Agreement between methods doesn't show that they're right.", "quantities": [{"quantity": "the energy of the equation, per molecule, in eV", "methods_and_checks": ["Plane-wave PAW DFT in VASP 6.6.1, at 0 K with no vibrations. rev-vdW-DF2 relaxed the structures, and r²SCAN+rVV10, optB88-vdW and BEEF-vdW are single points on those. These calculations missed our marks against measured monolayers, as their changes of work function are off by 69 to 87%, mostly too negative, and their energies are unchecked. A second, harder search of 55 random layers found a packing over 0.1 eV lower for 3 of them, by up to 0.3 eV (16%). It moved their changes of work function, which depend strongly on the packing, by about 0.14 eV (12%) on average, and by up to 1.6 eV."], "members": [{"member": "R–COOH → RCOO* + ½ H₂", "rev-vdW-DF2": -1.86, "r²SCAN+rVV10": -2.16, "optB88-vdW": -2.41, "BEEF-vdW": -1.52}, {"member": "R–PO(OH)₂ → RPO₃H* + ½ H₂", "rev-vdW-DF2": -2.63, "r²SCAN+rVV10": -3.01, "optB88-vdW": -3.22, "BEEF-vdW": -2.01}, {"member": "R–SH → RS* + ½ H₂", "rev-vdW-DF2": -2.4, "r²SCAN+rVV10": -2.7, "optB88-vdW": -2.8, "BEEF-vdW": -1.94}], "agreement": {"margin": 0.1, "all methods": {"on_each_member's_sign": {"agree": 3, "disagree": 0}, "on_each_pair's_order": {"agree": 2, "disagree": 0, "too_close_to_tell": 1}}, "r²SCAN+rVV10 against rev-vdW-DF2": {"on_each_member's_sign": {"agree": 3, "disagree": 0}, "on_each_pair's_order": {"agree": 3, "disagree": 0}, "mean_difference": -0.327, "mean_absolute_difference_as_percent_of_the_mean_size": 14.2, "mean_absolute_difference_in_changes_between_members_as_percent_of_their_mean_size": 10.4}, "optB88-vdW against rev-vdW-DF2": {"on_each_member's_sign": {"agree": 3, "disagree": 0}, "on_each_pair's_order": {"agree": 3, "disagree": 0}, "mean_difference": -0.513, "mean_absolute_difference_as_percent_of_the_mean_size": 22.4, "mean_absolute_difference_in_changes_between_members_as_percent_of_their_mean_size": 24.7}, "BEEF-vdW against rev-vdW-DF2": {"on_each_member's_sign": {"agree": 3, "disagree": 0}, "on_each_pair's_order": {"agree": 2, "disagree": 0, "too_close_to_tell": 1}, "mean_difference": 0.473, "mean_absolute_difference_as_percent_of_the_mean_size": 20.6, "mean_absolute_difference_in_changes_between_members_as_percent_of_their_mean_size": 36.4}}}, {"quantity": "the change of work function, in eV"}]}